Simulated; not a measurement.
{"formula": "ZrV4S8", "space_group": "P6_3/mmc", "property": "altermagnetism and spin splitting", "method": {"name": "r²SCAN", "program": "dft", "known_error": "Its classing of a given order agreed with a second analysis for all 137 antiferromagnets in our tests, so it is as sure as the calculated order and structure."}, "notes": ["The remaining notes are on the crystal's structure and ground state.", "A non-collinear magnetic order, of which none was calculated, may be lower.", "r²SCAN can choose the wrong magnetic order, or give one to a crystal that really has none."], "caution": "The crystal's structure or ground state is in some doubt; see the notes after the results.", "values": {"is_altermagnet": false, "largest_spin_moment_within_a_sphere_μB": 0.97, "best_other_order_less_best_altermagnet_meV_per_magnetic_atom": -4.9}, "structure": {"cell": {"a": 6.509, "c": 12.609}, "sites": [["Zr", "2a", 0, 0, 0], ["V", "2b", 0, 0, 0.25], ["V", "6h", 0.4919, 0.9838, 0.25], ["S", "4f", "1/3", "2/3", 0.131], ["S", "12k", 0.1686, 0.3372, 0.6345]], "relaxed_in": "r²SCAN", "starting_structure": "a guess, made by putting other elements into a known structure and scaling its cell"}, "ground_state": {"method": "r²SCAN", "program": "dft", "energy_above_hull_meV_per_atom": 106, "magnetic_order": "antiferromagnetic"}, "notes_on_the_results": {"notes": ["In the calculated order, spins are opposed in 2/3 of the V2–V2 pairs at 3.10 Å and in 2/3 of the V1–V2 pairs at 3.26 Å. An element's sites are numbered as they come in the structure. The real crystal's pattern can be another.", "It isn't an altermagnet, since a translation takes one spin's atoms to the other's, which makes the two spins' bands the same at every k-point. Of the orders that were searched, the best altermagnet lies 4.9 meV per V higher. That compares the best order of each sort on the structure and k-points of the search's rougher runs, and so leaves out what each gains by relaxing. The two oppose about the same shares of the near pairs of spins, so a list of orders by those shares may show them as one.", "The remaining notes are on the crystal's structure and ground state.", "In its magnetic order, a distortion shifts atoms by up to 0.01 Å, which is averaged out in the structure that is given.", "Calculated moments can open a gap as narrow as this crystal's in one that is really a metal, as r²SCAN's do in TaSe₂, though a real gap may also be wider."]}}